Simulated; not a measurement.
{"title": "Electromigration barriers: the Al adatom on CuAl2(100)", "crystal": {"formula": "CuAl2", "structure": "θ phase", "space group": "I4/mcm (140)"}, "face": "An ideal cut, bare and relaxed, with no search for a reconstruction or segregation. It has Al outermost. Of this plane's 3 ideal cuts it's the lowest in r²SCAN, at the exact composition. Those cuts are all between whole layers. A face with only part of its top layer wasn't among them, and can be lower.", "method": "Plane-wave PAW DFT, in a periodic supercell at 0 K, from structures that a learned potential proposed.", "no_result": "The clean face's cell of 80 atoms has an unstable vibration in r²SCAN, of 1.5i THz, so at 0 K it would distort, and its defects' energies aren't given. That is with 0.25 eV of smearing and k-points up to 0.26 Å⁻¹ apart. A slight instability can be an error of those or of the functional, and warmth can steady a real one.", "run_times": ["r²SCAN relaxation of the crystal, and its stresses in each functional, in the DFT code (6 atoms): 61 s on 16 vCPUs (AMD EPYC).", "r²SCAN relaxation of the clean face in the DFT code (20 atoms): 20 s on 16 vCPUs (AMD EPYC).", "r²SCAN relaxation (80 atoms): 21 s on 16 vCPUs (AMD EPYC).", "r²SCAN single point, with a search for lower electronic states, in the DFT code (80 atoms): 200 s on 16 vCPUs (AMD EPYC).", "PBEsol single point, with a search for lower electronic states, in the DFT code (80 atoms): 112 s on 16 vCPUs (AMD EPYC).", "RPBE single point, with a search for lower electronic states, in the DFT code (80 atoms): 124 s on 16 vCPUs (AMD EPYC).", "r²SCAN vibrations in the DFT code (80 atoms): 31 s on one H200."]}